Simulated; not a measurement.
{"film": "amorphous Ga–Zn oxide (Ga:Zn = 1:5)", "defect": "one H in an oxygen vacancy", "series": "Single H atoms in oxygen vacancies in amorphous Ga–Zn oxide (Ga:Zn = 1:5), from site to site", "method": "Plane-wave PAW DFT in our DFT code, at the one k-point (¼, ¼, ¼) and at the film's own fixed lattice. r²SCAN found the structures, with the middle of a smooth cutoff at 330 eV in the searches and then at 540 eV. HSE06, DD-PBE0 and HISS are single points at those structures, at 510 eV. DD-PBE0 has 1/ε∞ = 0.288 of exact exchange, by the film's calculated ε∞, and HISS is a double range-separated hybrid. An even number of electrons was relaxed without spin, and then tested for a lower magnetic state in r²SCAN, but in the hybrids only at saddles with a narrow gap. \"HSE06, relaxed\" is no single point, but has each structure converged again in HSE06. At each charge DFT relaxed starting structures about the site, and for a full shell that stayed there a learned potential proposed more. The lowest form at the site was taken, which needn't be the lowest in the cell. Where hops were searched, it then settled, step by step, into any lower minimum that it reaches with its electrons kept, either over less than 0.2 eV or, if that minimum is no hop away, by a way no higher than its lowest hop. Values are for the settled form unless they say otherwise. Only forms with the H on metal were searched, and a hydroxyl beside trapped electrons may lie lower. Further electrons count as the defect's if a metal within 4.2 Å of the H has a good share of them, so their trap may be a new bond beside it. Some starts at −1 moved metals or an O by 1 to 3 Å to make room for one, and how fast such a form arises is unknown. The learned potential followed up only the first round of those starts, and only where that gave a new or lower form. A hop moves an O or H by over 1.5 Å to another site, or changes what an H is bonded to. It keeps any trapped electrons at every minimum and saddle on its way, and in r²SCAN has a barrier back of at least 0.15 eV. Its barrier is r²SCAN's highest saddle over the start, with no zero-point energy or correction for images. Where it has several, those within 0.1 eV of that one were tested too, and some lower ones, as where its prefactor is large. Its rate adds the waiting time over any of them that lengthens the wait by a quarter or more in some method. An untested one may still be the slowest. A rate is along that one way, and counts no time in any minimum but the start. A hop's end may fall further. A single hop may be undone, so these aren't the activation energies of diffusion. Climbing-image nudged elastic bands (NEBs) ran towards the likeliest neighbouring minima. A saddle was sought at each hump, and any that converged was relaxed down both sides, until saddles, or NEBs with no hump, joined the two ends, or a few rounds had run. The lowest hops found are given, with each sort of end in turn. Rates are from harmonic transition-state theory with quantum modes and no thermal expansion, times Skodje and Truhlar's tunnelling factor for a parabolic barrier. A prefactor is one saddle's rate divided by exp(−barrier/kT), so it includes the zero-point energy, which the barrier leaves out. Every method's rate has r²SCAN's prefactor, in which any other mode within 15 cm⁻¹ of zero counts as 15. The modes are the whole cell's, at the lower cutoff. Structures and charges are r²SCAN's. In, Ga and Zn count as bonded to O within 2.65, 2.35 and 2.5 Å, and to H within 2.45, 2.2 and 2.25. A bond to O is broken or made if it passes that by 0.15 Å on both sides. Coordinates are in Å from the O, the vacant site, the H or the middle of two H.", "film's_making": "The film is modelled by 7 cubic, periodic and stoichiometric cells of 150 atoms, with no surface and no hydrogen of their own. A learned potential cooled each from a melt, at 30 K/ps from 1,900 to 700 K, at no pressure. Most compositions were cooled more slowly, but those like this one then tend to crystallise. 1 more of this film's cells was dropped for beginning to crystallise. r²SCAN relaxed the cells to zero pressure, though a cube keeps a shear stress of about 1 GPa, and aged them: it put a vacancy (neutral, and +2) or a proton at each O, or a hydride beside each metal atom, relaxed, undid that and relaxed again, and kept any form that was over 0.04 eV lower with no O–O or metal–metal bond. A wider search can still find lower ones. A sputtered or ALD film isn't made so, and its structure may differ.", "known_errors": "At 34 sites r²SCAN's search was repeated with twice the effort and another seed. Of their 50 lowest barriers, 37 stayed within 0.05 eV. The rest moved by a median of 24%, and three several-fold, mostly as the defect began in another form. At the full cutoff and with opposite finite differences, 12 hops' r²SCAN prefactors moved by 0.08 of a decade (root mean square; 20%), but the harmonic approximation itself wasn't tested. Converged again in cells eight times as large, in r²SCAN at the lower cutoff, 61 barriers moved by 0.10 eV (root mean square; 12% of their mean), and most where the defect rearranges the film widely. Nine more had saddles whose filled level lay over r²SCAN's conduction edge or within 0.3 eV of it, and at least four of those ionised. Even with their electrons kept at the defect, the nine fell by 25% on average (17% in HSE06 at those structures), and two by over 75%. At the same structures, 31 r²SCAN barriers differed in VASP by 0.05 eV (root mean square; 6%). Against the RPA at the same structures, 36 barriers of defects with H were on average 12% lower in r²SCAN, and 7 to 8% in HSE06 and DD-PBE0, while HISS's scattered by 12%. For 24 of bare vacancies, the root mean square difference was 5% in HSE06 and DD-PBE0, 10% in r²SCAN and 14% in HISS.", "lab_check": "We found no measured barrier or rate that is known to be this defect's, so these values are unchecked. Models of films' anneals and transistors' drift that were built on like calculations have missed their tests against measurements.", "cell": {"atoms": "Ga12 Zn60 O78", "side_Å": 12.43, "film's_density_g/cm³": 5.27}, "site": "cell 2, site 142 (Zn4), an O that was chosen at random, apart from its cell's others", "charges": [{"charge": "+1", "start": {"vacant_O_site_in_the_perfect_film": {"its_metals_(and_how_many_O_each_has)": "Zn at 1.93 Å (4 O), Zn at 1.95 Å (4 O), Zn at 1.95 Å (4 O), Zn at 2.02 Å (4 O)", "Bader_charge_e": -1.28, "electron's_potential_energy_over_the_mean_at_O_eV": -0.35}, "hydrogen_is": "H on metal", "hydrogen": [{"nearest_O_Å": 2.914, "its_metals": "Zn at 1.78 Å (3 O), Zn at 1.83 Å (3 O), Zn at 1.93 Å (3 O)", "Bader_charge_e": -0.46}]}, "search": "36 relaxations at neighbouring places, 27 NEBs and 36 saddles", "hops": [{"hop": "from H on metal to a hydroxyl", "saddles_on_the_way": 1, "H_moves_Å": [2.94], "film's_change": {"furthest_move": "O by 0.75 Å", "move_over_0.5_Å": "1 O"}, "saddle": {"its_unstable_mode_moves_most": "H", "hydrogen": [{"nearest_O_Å": 1.493, "its_metals": "Zn at 1.86 Å (3 O), Zn at 2.19 Å (3 O)", "Bader_charge_e": -0.02}], "atoms_within_3.5_Å_of_the_moving_H_xyz": "H 0.00 0.00 0.00; O -0.56 -1.31 -0.46; Zn -0.97 1.28 0.95; Zn 1.89 0.27 1.06; Zn 1.16 -1.29 -1.52; Zn 0.61 2.16 -0.95; O -2.46 0.75 -0.26; Ga -2.25 -0.95 -1.11; O 2.46 -1.29 -0.14; O -0.88 0.63 2.79; O 1.63 -1.19 2.35; O 0.65 -0.71 -3.27; O -0.72 2.20 -2.53; Zn -0.32 -3.38 -0.69", "imaginary_wavenumber_cm⁻¹": 1297}, "end": {"hydrogen_is": "a hydroxyl", "hydrogen": [{"nearest_O_Å": 0.982, "next_O_Å": 2.08, "between_those_O_Å": 2.94, "nearest_O's_metals": "Ga at 1.89 Å (4 O), Zn at 2.07 Å (4 O), Zn at 2.14 Å (4 O)", "Bader_charge_e": 0.62}]}, "end_over_the_start_eV": {"r²SCAN": 0.09, "HSE06": 0.13, "DD-PBE0": 0.18, "HISS": 0.33, "HSE06, relaxed": 0.12}, "barrier_eV": {"r²SCAN": 1.55, "HSE06": 1.67, "DD-PBE0": 1.75, "HISS": 1.98, "HSE06, relaxed": 1.66}, "barrier's_range_across_methods": {"eV": 0.43, "percent_of_their_mean": 25}, "zero-point_change_eV": -0.1, "rates": {"100 °C": {"prefactor_THz": 1100.0, "log10_of_the_rate_per_second": {"r²SCAN": -5.9, "HSE06": -7.5, "DD-PBE0": -8.5, "HISS": -11.8, "HSE06, relaxed": -7.4}, "range_in_decades": 5.8, "H's_rate_over_D's": 3.7}, "250 °C": {"prefactor_THz": 320.0, "log10_of_the_rate_per_second": {"r²SCAN": -0.5, "HSE06": -1.6, "DD-PBE0": -2.3, "HISS": -4.6, "HSE06, relaxed": -1.5}, "range_in_decades": 4.1, "H's_rate_over_D's": 2.1}, "400 °C": {"prefactor_THz": 210.0, "log10_of_the_rate_per_second": {"r²SCAN": 2.7, "HSE06": 1.8, "DD-PBE0": 1.2, "HISS": -0.5, "HSE06, relaxed": 1.9}, "range_in_decades": 3.2, "H's_rate_over_D's": 1.7}}}, {"hop": "from H on metal to a hydroxyl", "saddles_on_the_way": 2, "H_moves_Å": [3.08], "film's_change": {"furthest_move": "Ga by 1.09 Å", "move_over_0.5_Å": "1 Ga and 2 O", "bonds_broken": "1 Ga–O", "bonds_made": "1 Ga–O and 1 Zn–O"}, "saddle": {"its_unstable_mode_moves_most": "H", "hydrogen": [{"nearest_O_Å": 1.544, "its_metals": "Zn at 1.71 Å (3 O), Zn at 2.19 Å (3 O)", "Bader_charge_e": 0.02}], "atoms_within_3.5_Å_of_the_moving_H_xyz": "H 0.00 0.00 0.00; O 0.14 -0.77 -1.33; Zn 0.45 1.65 0.16; Zn -1.03 0.51 1.87; Zn 0.72 -2.26 -0.31; O -0.87 1.91 -1.45; O -2.58 -0.03 0.79; Zn 1.84 -0.07 -2.05; O -0.94 -2.49 0.74; O 1.99 1.67 -1.06; Ga -2.44 -1.81 0.01; Zn -2.56 1.67 -0.52; Zn 2.07 -0.60 2.27; O 2.20 -2.07 0.96; Zn -1.20 -1.35 -2.61", "imaginary_wavenumber_cm⁻¹": 1230}, "end": {"hydrogen_is": "a hydroxyl", "hydrogen": [{"nearest_O_Å": 1.027, "next_O_Å": 1.55, "between_those_O_Å": 2.55, "nearest_O's_metals": "Zn at 1.93 Å (4 O), Zn at 1.96 Å (4 O), Zn at 2.08 Å (5 O)", "Bader_charge_e": 0.62}]}, "end_over_the_start_eV": {"r²SCAN": -0.47, "HSE06": -0.47, "DD-PBE0": -0.4, "HISS": -0.19, "HSE06, relaxed": -0.47}, "barrier_eV": {"r²SCAN": 1.6, "HSE06": 1.8, "DD-PBE0": 1.9, "HISS": 2.19, "HSE06, relaxed": 1.8}, "barrier's_range_across_methods": {"eV": 0.59, "percent_of_their_mean": 32}, "zero-point_change_eV": -0.13, "rates": {"100 °C": {"prefactor_THz": 14000.0, "log10_of_the_rate_per_second": {"r²SCAN": -5.5, "HSE06": -8.2, "DD-PBE0": -9.6, "HISS": -13.4, "HSE06, relaxed": -8.1}, "range_in_decades": 7.9, "H's_rate_over_D's": 2.9}, "250 °C": {"prefactor_THz": 4300.0, "log10_of_the_rate_per_second": {"r²SCAN": 0.2, "HSE06": -1.7, "DD-PBE0": -2.7, "HISS": -5.4, "HSE06, relaxed": -1.7}, "range_in_decades": 5.7, "H's_rate_over_D's": 1.9}, "400 °C": {"prefactor_THz": 2800.0, "log10_of_the_rate_per_second": {"r²SCAN": 3.5, "HSE06": 1.9, "DD-PBE0": 1.2, "HISS": -0.9, "HSE06, relaxed": 2.0}, "range_in_decades": 4.4, "H's_rate_over_D's": 1.6}}, "notes": ["Its prefactor is unusually large, as the modes are much softer at the saddle. The harmonic rate may be too high, or another of its saddles may limit it."]}, {"hop": "from H on metal to a hydroxyl", "saddles_on_the_way": 1, "H_moves_Å": [2.78], "film's_change": {"furthest_move": "Zn by 0.82 Å", "move_over_0.5_Å": "1 Zn", "bonds_broken": "1 Zn–O"}, "saddle": {"its_unstable_mode_moves_most": "H", "hydrogen": [{"nearest_O_Å": 1.455, "its_metals": "Zn at 1.65 Å (3 O), Zn at 1.92 Å (3 O)", "Bader_charge_e": -0.01}], "atoms_within_3.5_Å_of_the_moving_H_xyz": "H 0.00 0.00 0.00; O 0.27 1.33 -0.53; Zn 0.18 -0.68 -1.50; Zn -1.33 -1.30 0.50; Zn -1.10 1.76 1.03; O 0.19 1.19 2.41; O -2.37 0.31 1.38; Zn -1.08 -0.16 2.93; Zn 1.87 2.54 -0.17; O 1.72 -0.59 -2.61; O -1.12 -0.52 -2.99; Zn -0.45 2.83 -1.64; Zn 1.88 -2.59 0.86; O -1.24 -2.07 2.31; Zn 3.10 0.26 1.49; O -2.78 -2.00 -0.65; Zn -2.83 -0.37 -2.02", "imaginary_wavenumber_cm⁻¹": 1273}, "end": {"hydrogen_is": "a hydroxyl", "hydrogen": [{"nearest_O_Å": 0.971, "next_O_Å": 2.02, "between_those_O_Å": 2.99, "nearest_O's_metals": "Zn at 2.02 Å (4 O), Zn at 2.09 Å (4 O), Zn at 2.10 Å (4 O)", "Bader_charge_e": 0.57}]}, "end_over_the_start_eV": {"r²SCAN": 0.19, "HSE06": 0.2, "DD-PBE0": 0.24, "HISS": 0.37, "HSE06, relaxed": 0.19}, "barrier_eV": {"r²SCAN": 1.61, "HSE06": 1.71, "DD-PBE0": 1.76, "HISS": 1.92, "HSE06, relaxed": 1.71}, "barrier's_range_across_methods": {"eV": 0.31, "percent_of_their_mean": 18}, "zero-point_change_eV": -0.05, "rates": {"100 °C": {"prefactor_THz": 380.0, "log10_of_the_rate_per_second": {"r²SCAN": -7.2, "HSE06": -8.5, "DD-PBE0": -9.2, "HISS": -11.4, "HSE06, relaxed": -8.5}, "range_in_decades": 4.2, "H's_rate_over_D's": 3.0}, "250 °C": {"prefactor_THz": 160.0, "log10_of_the_rate_per_second": {"r²SCAN": -1.3, "HSE06": -2.3, "DD-PBE0": -2.8, "HISS": -4.3, "HSE06, relaxed": -2.2}, "range_in_decades": 3.0, "H's_rate_over_D's": 1.8}, "400 °C": {"prefactor_THz": 120.0, "log10_of_the_rate_per_second": {"r²SCAN": 2.0, "HSE06": 1.3, "DD-PBE0": 0.9, "HISS": -0.3, "HSE06, relaxed": 1.3}, "range_in_decades": 2.3, "H's_rate_over_D's": 1.6}}}]}], "note_on_the_runs": "A run of rough relaxations has up to four, with the time of all and the steps of the longest.", "run_times": ["rough r²SCAN relaxations of a search, in our DFT code, 9 runs (150 atoms): 376 to 1,285 s each on 4 vCPUs (AMD EPYC, Intel Xeon).", "rough r²SCAN bands, with their saddles and descents, in our DFT code, 17 runs (150 atoms): 64 to 2,131 s each on 8 vCPUs (AMD EPYC, Intel Xeon).", "rough r²SCAN bands, with their saddles and descents, in our DFT code, 10 runs (150 atoms): 146 to 1,432 s each on 4 vCPUs (AMD EPYC, Intel Xeon).", "r²SCAN saddle search and single point, in our DFT code, 3 runs (150 atoms): 170 to 332 s each on 8 vCPUs (AMD EPYC, Intel Xeon).", "single points in HSE06, DD-PBE0, HISS, with the search for lower states, in our DFT code, 6 runs (150 atoms): 37 to 44 s each on one H100.", "HSE06 saddle search and single point, in our DFT code, 3 runs (150 atoms): 26 to 31 s each on one H100.", "r²SCAN relaxation and single point, in our DFT code, 3 runs (150 atoms): 154 to 259 s each on 8 vCPUs (AMD EPYC, Intel Xeon).", "HSE06 relaxation and single point, in our DFT code, 3 runs (150 atoms): 23 to 30 s each on one H100.", "the whole cell's rough r²SCAN force constants, by finite differences, in our DFT code, 4 runs (150 atoms): 139 to 163 s each on one H100."]}